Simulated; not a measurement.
{"property": "nucleation of a metal on a surface: a small cluster, flat against heaped", "metal": "Ag", "atoms": 5, "substrate": "monolayer MoSe₂", "series": ["Ag clusters on monolayer MoSe₂, by the number of atoms", "Clusters of 5 atoms on monolayer MoSe₂, by the metal", "Clusters of 5 Ag atoms, by the substrate"], "slab": "It's one free-standing layer. Its cell has 48 atoms.", "method": "Plane-wave PAW DFT, with a dipole correction, a 2×2 k-mesh and 0.03 eV of Gaussian smearing, from which the energies are extrapolated to none. r²SCAN+rVV10 (cutoff 450 eV) chose the structures. PBEsol (420 eV) and rev-vdW-DF2 (420 eV) relaxed those again wherever they give a value, with no wider search. Each of these has its own lattice constant. In the DFT code each final energy had a search for lower electronic states with collinear spins, which doesn't try every magnetic order. There is no spin–orbit, zero-point or thermal term, and no vibrations were calculated. The free atom is in each method's lowest state, which needn't be the real atom's.", "search": "The learned potentials PET-MAD-S v1.6.0 and PET-OMat-S v1.0.0 (with D3) and a third one relaxed 470 random, grown and altered starts, and any that split or came within 4.3 Å of its periodic image was dropped. r²SCAN+rVV10 at 450 eV on a 1×1 k-mesh shifted off Γ began to relax 16 of their low structures, and went on with 7, of which 3 had the full settings. A potential also chose some of the relaxations' steps, but every structure here ends on DFT's own forces (at most 0.06 eV/Å, or 0.08 in the other relaxed methods).", "definitions": "A cluster is heaped if an atom sits on top of others, or stands over 1.2 Å above one and clearly further from the slab, so an upright one counts. Any other is called flat, and can be tilted, puckered or even three-dimensional. Either may be a saddle. One under which a bond of the slab has parted counts apart, as reacted. Reactions, alloying and defects weren't searched for. But for their difference, the energies are of the lower of flat and heaped, and a positive binding is a gain.", "known_errors": "This method missed our own marks against measurements. In r²SCAN+rVV10, dimers' binding on metals had a median error of 47% (0.09 eV; always guessing the measured median gives 34%), too strong in 6 of 14, with the right sign in 10 of 11 changes over 0.1 eV. Lone atoms' binding, nearly all on metals, had a median error of 26% (0.53 eV; always guessing the measured median gives 15%), too strong in 21 of 26, with the right sign in 48 of 62 changes over 0.1 eV. Whether the flat cluster of six is the lower gave the observed wetting in 50 of 59 pairs, and wrongly said 'wets' in 9 and 'does not wet' in 0, while guessing that metals alone are wetted gets 50. No nitride, silica or passivated face was among these. A search of twice the effort from another seed, on 25 random pairs of this sort, ended over 0.1 eV lower for 8 of 129 structures and as much higher for 1 (by at most 1.2 eV, or 11% of that one's binding against free atoms). It found 6 forms that the first hadn't, and missed 3. With a denser mesh (and a metal one layer thicker) or a wider sheet, the binding per atom of 12 clusters of four against free atoms moved by at most 0.09 eV (2%). Heaped less flat moved by at most 0.11 eV (10% of its mean size), but for one case whose new search missed the lowest heap, by 2.0 eV.", "doubts": ["Some of these results are doubtful; see the notes after them."], "note": "Its flat form's atoms differ in height by 1.1 Å, so that form isn't a level layer.", "energies_eV": {"heaped less flat, for the whole cluster (positive if flat is lower)": {"r²SCAN+rVV10": -0.02, "PBEsol": -0.03, "rev-vdW-DF2": -0.03}, "binding per atom, against lone adatoms": {"r²SCAN+rVV10": 0.96, "PBEsol": 0.95, "rev-vdW-DF2": 0.89}, "binding of the last atom, against a lone adatom": {"r²SCAN+rVV10": 1.32, "PBEsol": 1.28, "rev-vdW-DF2": 1.17}, "energy per atom over the bulk metal": {"r²SCAN+rVV10": 1.37, "PBEsol": 1.32, "rev-vdW-DF2": 1.18}, "binding per atom, against free atoms": {"r²SCAN+rVV10": 1.8, "PBEsol": 1.77, "rev-vdW-DF2": 1.58}, "binding against two clusters, of 3 and 2 atoms": {"r²SCAN+rVV10": 1.6, "PBEsol": 1.53, "rev-vdW-DF2": 1.38}}, "agreement_on_the_sign": {"heaped less flat, for the whole cluster (positive if flat is lower)": "too close to tell, as a value is within 0.05 eV of zero", "binding per atom, against lone adatoms": "all 3 methods agree"}, "structures_in_r²SCAN+rVV10": {"surface_cell_ang": [[13.22, 0.0], [6.61, 11.44]], "flat": {"shape": "three-dimensional", "raised_atoms": 0, "distances_between_neighbours_ang": [2.67, 2.67, 2.69, 2.69, 2.71, 2.72, 2.79], "each_atom's_nearest_in_the_slab_ang": ["Se 3.59", "Se 2.71", "Se 2.77", "Se 2.82, Se 3.09", "Se 2.74"], "heights_over_the_clean_slab's_highest_atom_but_H_ang": [3.56, 2.43, 2.48, 2.42, 2.41], "largest_move_of_a_slab_atom_but_H_ang": 0.04, "bader_charge_e": 0.38, "atoms'_Hirshfeld_moments_muB": [0.1, 0.1, 0.1, 0.1, 0.1], "moment_of_the_cell_muB": 1.0, "highest_filled_and_lowest_empty_level_on_the_mesh_from_the_vacuum_eV": [-4.23, -4.09], "binding_within_the_cluster_lifted_off_and_frozen_eV": 6.77, "binding_of_that_frozen_cluster_to_the_slab_eV": 2.2, "distance_to_its_periodic_image_ang": 8.5, "atoms_from_its_middle_ang": ["Ag 0.02 -0.62 0.90", "Ag 1.34 1.46 -0.23", "Ag 2.43 -1.00 -0.18", "Ag -2.33 -1.20 -0.24", "Ag -1.45 1.35 -0.25"], "nearest_slab_atoms_ang": ["Se 1.63 2.67 -2.64", "Se -1.68 2.67 -2.64", "Se 3.31 -0.20 -2.68", "Se -3.35 -0.20 -2.68", "Se -1.68 -3.03 -2.64", "Se -0.02 -0.20 -2.66", "Se 1.64 -3.03 -2.64"]}, "heaped": {"shape": "three-dimensional", "raised_atoms": 1, "distances_between_neighbours_ang": [2.67, 2.68, 2.69, 2.7, 2.71, 2.72, 2.76], "each_atom's_nearest_in_the_slab_ang": ["Se 2.74", "Se 2.85, Se 2.98, Se 3.24", "Se 2.67", "Se 3.71", "Se 2.69"], "heights_over_the_clean_slab's_highest_atom_but_H_ang": [2.48, 2.33, 2.49, 3.72, 2.49], "largest_move_of_a_slab_atom_but_H_ang": 0.03, "bader_charge_e": 0.36, "atoms'_Hirshfeld_moments_muB": [0.1, 0.1, 0.1, 0.1, 0.1], "moment_of_the_cell_muB": 1.0, "highest_filled_and_lowest_empty_level_on_the_mesh_from_the_vacuum_eV": [-4.2, -4.06], "binding_within_the_cluster_lifted_off_and_frozen_eV": 6.69, "binding_of_that_frozen_cluster_to_the_slab_eV": 2.3, "distance_to_its_periodic_image_ang": 8.7, "atoms_from_its_middle_ang": ["Ag -1.86 -0.72 -0.22", "Ag 0.17 -2.51 -0.37", "Ag -0.75 1.81 -0.21", "Ag 0.51 -0.24 1.02", "Ag 1.93 1.66 -0.21"], "nearest_slab_atoms_ang": ["Se -1.33 2.62 -2.69", "Se 1.98 2.62 -2.73", "Se -2.99 -0.27 -2.68", "Se -1.34 -3.12 -2.72", "Se 1.96 -3.11 -2.68", "Se 0.32 -0.24 -2.69"]}}, "lone_adatom": {"binding_against_the_free_atom_eV": {"r²SCAN+rVV10": 0.84, "PBEsol": 0.82, "rev-vdW-DF2": 0.7}, "in_r²SCAN+rVV10": {"each_atom's_nearest_in_the_slab_ang": ["Se 2.81, Se 2.81, Se 2.82"], "heights_over_the_clean_slab's_highest_atom_but_H_ang": [2.08], "largest_move_of_a_slab_atom_but_H_ang": 0.02, "bader_charge_e": 0.2, "atoms'_Hirshfeld_moments_muB": [0.4], "moment_of_the_cell_muB": 1.0, "highest_filled_and_lowest_empty_level_on_the_mesh_from_the_vacuum_eV": [-4.29, -3.9]}}, "free_atom's_unpaired_electrons": {"r²SCAN+rVV10": 1.0, "PBEsol": 1.0, "rev-vdW-DF2": 1.0, "HSE06+D3(BJ)": 1.0}, "bulk_metal_cohesive_energy_eV": {"r²SCAN+rVV10": 3.17, "PBEsol": 3.09, "rev-vdW-DF2": 2.77}, "clean_slab_in_r²SCAN+rVV10": {"band_edges_from_the_vacuum_on_a_3x3_mesh_through_Gamma_eV": [-5.58, -4.01]}, "other_runs": "Those of the lone adatom, the clean slab and the other references are in this pair's record of two atoms, and each smaller cluster's in its own.", "notes_on_the_results": {"doubts": ["The program questioned the state or energy of the flat cluster in r²SCAN+rVV10 (unconfirmed_state) and the heaped cluster in r²SCAN+rVV10 (unconfirmed_state)."]}, "run_times": ["relaxations with a learned potential, and not DFT, 5 runs (53 atoms): 1 to 20 s each on one shared H100.", "search for a cluster's structures on the learned potential PET-MAD-S v1.6.0 (53 atoms): 314 s on 8 vCPUs (AMD EPYC).", "search for a cluster's structures on the learned potential PET-OMat-S v1.0.0 (53 atoms): 161 s on 8 vCPUs (AMD EPYC).", "r²SCAN+rVV10 points of a first look at a cluster, in the DFT code, 7 runs (53 atoms): 85 to 192 s each on 8 vCPUs (AMD EPYC, AMD EPYC 9755, Intel Xeon).", "r²SCAN+rVV10 points of a first look at a cluster (first steps chosen on PET-MAD-S v1.6.0, corrected to them), in the DFT code, 3 runs (53 atoms): 116 to 194 s each on 8 vCPUs (AMD EPYC 9755, Intel Xeon).", "r²SCAN+rVV10 points of a first look at a cluster (first steps chosen on PET-OMat-S v1.0.0, corrected to them), in the DFT code, 6 runs (53 atoms): 109 to 193 s each on 8 vCPUs (AMD EPYC, AMD EPYC 9755, Intel Xeon).", "r²SCAN+rVV10 points that relax a cluster, in the DFT code, 3 runs (53 atoms): 101 to 177 s each on 8 vCPUs (AMD EPYC, Intel Xeon).", "r²SCAN+rVV10 points that relax a cluster (first steps chosen on PET-MAD-S v1.6.0, corrected to them), in the DFT code, 3 runs (53 atoms): 127 to 252 s each on 8 vCPUs (AMD EPYC, Intel Xeon).", "r²SCAN+rVV10 points that relax a cluster (first steps chosen on PET-OMat-S v1.0.0, corrected to them), in the DFT code (53 atoms): 199 s on 8 vCPUs (AMD EPYC).", "r²SCAN+rVV10 points that relax a cluster, with the search for lower states, in the DFT code (53 atoms): 591 s on 16 vCPUs (AMD EPYC).", "r²SCAN+rVV10 points that relax a cluster, with the search for lower states (first steps chosen on PET-OMat-S v1.0.0, corrected to them), in the DFT code (53 atoms): 738 s on 16 vCPUs (AMD EPYC).", "r²SCAN+rVV10 points that relax a cluster, with the search for lower states (first steps chosen on PET-MAD-S v1.6.0, corrected to them), in the DFT code (53 atoms): 1,554 s on 16 vCPUs (Intel Xeon).", "PBEsol points that relax a cluster, with the search for lower states, in the DFT code (53 atoms): 190 s on 16 vCPUs (AMD EPYC).", "rev-vdW-DF2 points that relax a cluster, with the search for lower states, in the DFT code (53 atoms): 222 s on 16 vCPUs (AMD EPYC).", "r²SCAN+rVV10 single points of a cluster lifted off its slab, with the search for lower states, in the DFT code, 2 runs (5 atoms): 255 to 264 s each on 8 vCPUs (Intel Xeon).", "PBEsol points that relax a cluster, with the search for lower states (first steps chosen on PET-OMat-S v1.0.0, corrected to them), in the DFT code (53 atoms): 225 s on 16 vCPUs (AMD EPYC).", "rev-vdW-DF2 points that relax a cluster, with the search for lower states (first steps chosen on PET-OMat-S v1.0.0, corrected to them), in the DFT code (53 atoms): 315 s on 16 vCPUs (AMD EPYC)."]}